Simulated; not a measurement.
{"material": "P-42₁m AgYTe₂(100) on P4₂/mnm TiO₂(100)", "family": "junctions of semiconductors and insulators", "design": {"substrate": "TiO2", "film": "AgYTe2", "fit": 1}, "method": "One abrupt interface between two stoichiometric slabs in vacuum, at 0 K, with the film strained to the substrate. Indices are on the axes of each space group's standard setting. Each crystal was relaxed beforehand in r²SCAN+rVV10 in VASP. The learned potential PET-MAD ranked its faces and endings, and with D3 chose the arrangement, and but for magnetic metals and some other magnets set the film's thinning and inner displacements and each slab's far face, which DFT holds as they are. r²SCAN+rVV10 in our DFT code (PAW, 480 eV, dipole correction) relaxed up to 6 Å on each side of the interface, and the same atoms of each slab alone, for up to three pairs of endings. The values are those of the pair with the highest work of separation less the cost of its two cuts, which is the potential's less what the bare slabs gain in DFT. Band edges are those of the unstrained bulk crystals in HSE06, plus any spin–orbit shift from r²SCAN in VASP, lined up by the atoms' potentials in each slab's middle, and followed to the interface along any field there.", "check_against_measurements": {"summary": "The valence offsets were compared with published measurements on 103 pairs, whatever face was measured, and the conduction offsets on 40, many of them derived from measured gaps. They were 0.91 and 0.93 eV off (root mean square). Half of the valence offsets were within 0.38 eV, but 19 missed by over 1 eV, and the worst by 3.9 eV. Sorted afterwards, those with a face that is said to be made neutral by a partly filled plane, or with a warning of a field, did no better than predicting no change, and those with a gap of over 6 eV were about 1.2 eV off. The work and the dipole are unchecked. About a fifth of the library was added after this comparison: most of its magnets, ordered alloys and semimetals, every crystal of over 24 atoms, and those with Pr, Nd or a noble gas.", "properties": {"valence offset": {"bar": "missed, with a mean error in a change of 0.92 eV, against a bar of 0.35 and 1.76 for predicting no change", "least_change_taken_as_resolved": "0.95 eV"}, "conduction offset": {"bar": "missed, with a mean error in a change of 0.70 eV, against a bar of 0.35 and 1.42 for predicting no change", "least_change_taken_as_resolved": "0.95 eV"}}}, "warnings": ["Nothing tests how far the two crystals would react in time, or whether this interface could be grown. Other faces, endings or oxygen contents can give very different values."], "caution": "Some of these results are doubtful; see the notes after them.", "substrate": {"formula": "TiO2", "space_group": "P4_2/mnm", "lattice_lengths_A": [4.587, 4.587, 2.957], "face": "(100)", "cells_in_the_ending": 1, "outer_planes_before_relaxing": "O, Ti at 0.9 Å, O at 1.8 Å, O at 2.3 Å", "on_the_relaxed_bare_face": "each element's outermost atom lies at a depth of 0.0 Å for O and 1.0 Å for Ti", "hse06_gap_eV": 3.37, "r2scan_rvv10_gap_without_spin_orbit_coupling_eV": 2.21, "spin_orbit_coupling_included": false, "bare_ionisation_energy_eV": 8.38, "bare_electron_affinity_eV": 5.0}, "film": {"formula": "AgYTe2", "space_group": "P-42_1m", "lattice_lengths_A": [7.124, 7.124, 4.634], "face": "(100)", "cells_in_the_ending": 1, "outer_planes_before_relaxing": "Te, AgY at 1.4 Å, Te at 2.9 Å", "on_the_relaxed_bare_face": "each element's outermost atom lies at a depth of 0.0 Å for Te, 1.6 Å for Y and 2.1 Å for Ag", "note": "The lattice lengths are the unstrained crystal's, and the bare levels the strained film's.", "hse06_gap_eV": 1.44, "r2scan_rvv10_gap_without_spin_orbit_coupling_eV": 1.08, "spin_orbit_coupling_included": true, "bare_ionisation_energy_eV": 5.88, "bare_electron_affinity_eV": 4.44}, "fit": "2 cells of AgYTe₂(100) on 5 of TiO₂(100), with [001] along [010], in 67.8 Å² and 176 atoms; the film is strained by +3.8% and −1.0% in the plane and −0.9% along its normal", "values": {"valence_offset_eV": 2.87, "conduction_offset_eV": 0.94, "work_of_separation_J_per_m2": 0.68, "shortest_distance_across_A": 2.19, "interface_dipole_eV": 0.38, "alignment": "staggered (type II), with the lower conduction edge in TiO₂ and the higher valence edge in AgYTe₂"}, "standard_errors": {"valence_offset_eV": 0.2, "conduction_offset_eV": 0.2, "interface_dipole_eV": 0.2}, "definitions": {"valence_offset_eV": "The film's valence edge less the substrate's.", "conduction_offset_eV": "The film's conduction edge less the substrate's.", "work_of_separation_J_per_m2": "The energy to part the interface into two relaxed slabs, with the film still strained.", "shortest_distance_across_A": "The shortest distance between an atom of the substrate and one of the film.", "interface_dipole_eV": "How far joining raises the film's levels against the substrate's, from where a common vacuum level puts them.", "standard_errors": "Rough allowances for tied endings, a field in a slab, charge in r²SCAN's bands or a semimetal's gap on the k-mesh. They aren't statistical, and leave out the method's own error."}, "search": ["the learned potential PET-MAD, with D3's dispersion, relaxed 32 placings, and has a work of separation of 0.86 J/m² for this one", "TiO₂ ends, before relaxing and in one cell of its face, in O, Ti at 0.9 Å, O at 1.8 Å, O at 2.3 Å", "AgYTe₂ ends, before relaxing and in one cell of its face, in Te, AgY at 1.4 Å, Te at 2.9 Å"], "other_endings": [], "bonding": "shortest distance across 2.19 Å (Y–O, the film's atom first); contacts within 1.17 times their covalent radii and 0.7 Å of both atoms' shortest: Y–O 4.4 per nm² at 2.19–2.32 Å, Te–Ti 2.9 per nm² at 2.78–2.80 Å", "structure": {"cell_A": [[0.0, 4.587, 0.0], [-14.787, 0.0, 0.0], [0.0, 0.0, 57.6]], "symbols": "O Ti O O Ti O O Ti O O Ti O O Ti O O Ti O O Ti O O Ti O O Ti O O Ti O O Ti O O Ti O O Ti O O Ti O O Ti O O Ti O O Ti O O Ti O O Ti O O Ti O O Ti O O Ti O O Ti O O Ti O O Ti O O Ti O O Ti O O Ti O O Ti O O Ti O O Ti O O Ti O O Ti O O Ti O O Ti O O Ti O O Ti O O Ti O O Ti O O Ti O Te Ag Y Te Te Ag Y Te Te Ag Y Te Te Ag Y Te Te Ag Y Te Te Ag Y Te Te Ag Y Te Te Ag Y Te Te Ag Y Te Te Ag Y Te Te Ag Y Te Te Ag Y Te Te Ag Y Te Te Ag Y Te", "substrate_atoms": 120, "positions_from_the_learned_potential_A": [[-11.83, 1.71, 7.28], [-10.35, 2.21, 8.25], [-11.83, 3.41, 9.04], [-10.35, 1.0, 9.62], [-11.84, 4.55, 10.5], [-10.35, 3.74, 11.39], [-11.83, 1.45, 11.9], [-10.35, 2.29, 12.81], [-11.83, 3.19, 13.71], [-10.35, 0.9, 14.2], [-11.83, 0.0, 15.1], [-10.35, 3.69, 16.0], [-11.83, 1.4, 16.5], [-10.35, 2.29, 17.4], [-11.83, 3.19, 18.29], [-10.35, 0.9, 18.79], [-11.83, 0.0, 19.69], [-10.35, 3.73, 20.63], [-11.83, 1.42, 21.16], [-10.31, 2.28, 22.0], [-11.83, 3.27, 22.89], [-10.35, 1.07, 23.51], [-11.85, 4.53, 24.15], [-10.47, 3.95, 25.32], [-8.87, 1.71, 7.28], [-7.4, 2.21, 8.25], [-8.87, 3.41, 9.04], [-7.39, 1.0, 9.62], [-8.88, 4.55, 10.5], [-7.39, 3.74, 11.39], [-8.87, 1.45, 11.9], [-7.39, 2.29, 12.81], [-8.87, 3.19, 13.71], [-7.39, 0.9, 14.2], [-8.87, 0.0, 15.1], [-7.39, 3.69, 16.0], [-8.87, 1.4, 16.5], [-7.39, 2.29, 17.4], [-8.87, 3.19, 18.29], [-7.39, 0.9, 18.79], [-8.87, 0.0, 19.69], [-7.4, 3.73, 20.64], [-8.86, 1.43, 21.16], [-7.42, 2.35, 22.04], [-8.88, 3.28, 22.95], [-7.35, 1.06, 23.51], [-8.79, 0.04, 24.35], [-7.29, 3.82, 25.16], [-5.92, 1.71, 7.28], [-4.44, 2.21, 8.25], [-5.91, 3.41, 9.04], [-4.44, 1.0, 9.62], [-5.92, 4.55, 10.5], [-4.44, 3.74, 11.39], [-5.91, 1.45, 11.9], [-4.44, 2.29, 12.81], [-5.91, 3.19, 13.71], [-4.44, 0.9, 14.2], [-5.91, 0.0, 15.1], [-4.44, 3.69, 16.0], [-5.91, 1.4, 16.5], [-4.44, 2.29, 17.4], [-5.91, 3.19, 18.29], [-4.44, 0.9, 18.79], [-5.91, 0.0, 19.69], [-4.45, 3.71, 20.6], [-5.95, 1.43, 21.12], [-4.44, 2.22, 21.86], [-5.86, 3.28, 22.89], [-4.47, 1.1, 23.43], [-5.87, 4.47, 24.25], [-4.28, 4.13, 25.35], [-2.96, 1.71, 7.28], [-1.48, 2.21, 8.25], [-2.95, 3.41, 9.04], [-1.48, 1.0, 9.62], [-2.97, 4.55, 10.5], [-1.48, 3.74, 11.39], [-2.96, 1.45, 11.9], [-1.48, 2.29, 12.81], [-2.96, 3.19, 13.71], [-1.48, 0.9, 14.2], [-2.96, 0.0, 15.1], [-1.48, 3.69, 16.0], [-2.96, 1.4, 16.5], [-1.48, 2.29, 17.4], [-2.96, 3.19, 18.29], [-1.48, 0.9, 18.79], [-2.96, 0.0, 19.69], [-1.47, 3.73, 20.6], [-2.94, 1.4, 21.13], [-1.4, 2.36, 22.01], [-2.99, 3.28, 22.79], [-1.47, 1.1, 23.44], [-2.95, 0.04, 23.96], [-1.67, 3.88, 25.14], [-0.0, 1.71, 7.28], [-13.31, 2.21, 8.25], [-14.78, 3.41, 9.04], [-13.31, 1.0, 9.62], [-0.01, 4.55, 10.5], [-13.31, 3.74, 11.39], [-14.79, 1.45, 11.9], [-13.31, 2.29, 12.81], [0.0, 3.19, 13.71], [-13.31, 0.9, 14.2], [0.0, 0.0, 15.1], [-13.31, 3.69, 16.0], [0.0, 1.4, 16.5], [-13.31, 2.29, 17.4], [0.0, 3.19, 18.29], [-13.31, 0.9, 18.79], [0.0, 0.0, 19.69], [-13.31, 3.73, 20.63], [-14.78, 1.44, 21.13], [-13.31, 2.29, 21.98], [-0.01, 3.3, 22.93], [-13.34, 1.08, 23.51], [-14.76, 0.0, 24.42], [-13.27, 3.97, 25.27], [-4.46, 1.41, 50.32], [-6.24, 1.09, 48.28], [-3.39, 3.71, 48.73], [-1.55, 1.39, 47.48], [-5.29, 3.61, 46.47], [-3.05, 0.32, 45.18], [-6.95, 1.28, 45.16], [-1.0, 3.59, 43.75], [-4.7, 1.55, 43.08], [-6.9, 0.28, 41.65], [-3.2, 3.89, 41.65], [-1.7, 1.55, 40.22], [-5.39, 3.59, 39.56], [-3.19, 0.27, 38.12], [-6.89, 1.25, 38.12], [-1.0, 3.59, 36.69], [-4.7, 1.55, 36.03], [-6.9, 0.28, 34.59], [-3.2, 3.89, 34.6], [-1.7, 1.55, 33.16], [-5.39, 3.59, 32.5], [-3.41, 0.47, 31.12], [-6.78, 1.29, 30.96], [-1.28, 3.56, 29.95], [-4.55, 1.45, 28.71], [-6.68, 4.38, 28.03], [-2.8, 3.8, 27.06], [-0.64, 1.54, 26.79], [-11.85, 1.41, 50.32], [-13.63, 1.09, 48.28], [-10.78, 3.71, 48.73], [-8.95, 1.39, 47.48], [-12.68, 3.61, 46.47], [-10.45, 0.32, 45.18], [-14.34, 1.28, 45.16], [-8.39, 3.59, 43.75], [-12.1, 1.55, 43.08], [-14.29, 0.28, 41.65], [-10.6, 3.89, 41.65], [-9.1, 1.55, 40.22], [-12.78, 3.59, 39.56], [-10.59, 0.27, 38.12], [-14.28, 1.25, 38.12], [-8.39, 3.59, 36.69], [-12.1, 1.55, 36.03], [-14.29, 0.28, 34.59], [-10.6, 3.89, 34.6], [-9.1, 1.55, 33.16], [-12.78, 3.59, 32.5], [-10.75, 0.41, 31.14], [-14.33, 1.26, 30.97], [-8.52, 3.57, 29.97], [-12.11, 1.39, 28.83], [-14.03, 3.85, 28.01], [-10.36, 3.79, 27.47], [-8.53, 1.52, 26.76]], "relaxed_positions_A": [[-11.83, 1.71, 7.28], [-10.35, 2.21, 8.25], [-11.83, 3.41, 9.04], [-10.35, 1.0, 9.62], [-11.84, 4.55, 10.5], [-10.35, 3.74, 11.39], [-11.83, 1.45, 11.9], [-10.35, 2.29, 12.81], [-11.83, 3.19, 13.71], [-10.35, 0.9, 14.2], [-11.83, 0.0, 15.1], [-10.35, 3.69, 16.0], [-11.83, 1.4, 16.5], [-10.35, 2.29, 17.4], [-11.83, 3.19, 18.29], [-10.35, 0.9, 18.79], [-11.83, 0.0, 19.69], [-10.35, 3.71, 20.59], [-11.84, 1.4, 21.14], [-10.33, 2.26, 22.0], [-11.83, 3.27, 22.87], [-10.35, 1.06, 23.5], [-11.85, 4.53, 24.16], [-10.45, 3.93, 25.3], [-8.87, 1.71, 7.28], [-7.4, 2.21, 8.25], [-8.87, 3.41, 9.04], [-7.39, 1.0, 9.62], [-8.88, 4.55, 10.5], [-7.39, 3.74, 11.39], [-8.87, 1.45, 11.9], [-7.39, 2.29, 12.81], [-8.87, 3.19, 13.71], [-7.39, 0.9, 14.2], [-8.87, 0.0, 15.1], [-7.39, 3.69, 16.0], [-8.87, 1.4, 16.5], [-7.39, 2.29, 17.4], [-8.87, 3.19, 18.29], [-7.39, 0.9, 18.79], [-8.87, 0.0, 19.69], [-7.4, 3.71, 20.6], [-8.86, 1.41, 21.14], [-7.44, 2.34, 22.07], [-8.88, 3.27, 22.91], [-7.35, 1.05, 23.49], [-8.81, 0.04, 24.4], [-7.29, 3.79, 25.11], [-5.92, 1.71, 7.28], [-4.44, 2.21, 8.25], [-5.91, 3.41, 9.04], [-4.44, 1.0, 9.62], [-5.92, 4.55, 10.5], [-4.44, 3.74, 11.39], [-5.91, 1.45, 11.9], [-4.44, 2.29, 12.81], [-5.91, 3.19, 13.71], [-4.44, 0.9, 14.2], [-5.91, 0.0, 15.1], [-4.44, 3.69, 16.0], [-5.91, 1.4, 16.5], [-4.44, 2.29, 17.4], [-5.91, 3.19, 18.29], [-4.44, 0.9, 18.79], [-5.91, 0.0, 19.69], [-4.45, 3.69, 20.56], [-5.95, 1.41, 21.09], [-4.45, 2.21, 21.86], [-5.86, 3.28, 22.85], [-4.47, 1.09, 23.41], [-5.88, 4.48, 24.23], [-4.3, 4.13, 25.33], [-2.96, 1.71, 7.28], [-1.48, 2.21, 8.25], [-2.95, 3.41, 9.04], [-1.48, 1.0, 9.62], [-2.97, 4.55, 10.5], [-1.48, 3.74, 11.39], [-2.96, 1.45, 11.9], [-1.48, 2.29, 12.81], [-2.96, 3.19, 13.71], [-1.48, 0.9, 14.2], [-2.96, 0.0, 15.1], [-1.48, 3.69, 16.0], [-2.96, 1.4, 16.5], [-1.48, 2.29, 17.4], [-2.96, 3.19, 18.29], [-1.48, 0.9, 18.79], [-2.96, 0.0, 19.69], [-1.47, 3.7, 20.57], [-2.95, 1.38, 21.1], [-1.41, 2.35, 22.02], [-2.99, 3.28, 22.75], [-1.48, 1.08, 23.44], [-2.95, 0.02, 23.96], [-1.69, 3.82, 25.1], [-0.0, 1.71, 7.28], [-13.31, 2.21, 8.25], [-14.78, 3.41, 9.04], [-13.31, 1.0, 9.62], [-0.01, 4.55, 10.5], [-13.31, 3.74, 11.39], [-14.79, 1.45, 11.9], [-13.31, 2.29, 12.81], [0.0, 3.19, 13.71], [-13.31, 0.9, 14.2], [0.0, 0.0, 15.1], [-13.31, 3.69, 16.0], [0.0, 1.4, 16.5], [-13.31, 2.29, 17.4], [0.0, 3.19, 18.29], [-13.31, 0.9, 18.79], [0.0, 0.0, 19.69], [-13.31, 3.71, 20.59], [-14.78, 1.42, 21.12], [-13.34, 2.29, 22.01], [-0.01, 3.28, 22.9], [-13.34, 1.07, 23.51], [-14.77, 0.03, 24.49], [-13.26, 3.95, 25.26], [-4.4, 1.37, 50.35], [-6.18, 1.05, 48.3], [-3.33, 3.67, 48.76], [-1.5, 1.36, 47.51], [-5.24, 3.58, 46.5], [-3.0, 0.28, 45.21], [-6.89, 1.24, 45.19], [-0.94, 3.55, 43.78], [-4.65, 1.51, 43.11], [-6.85, 0.24, 41.68], [-3.15, 3.85, 41.68], [-1.65, 1.52, 40.25], [-5.34, 3.55, 39.58], [-3.14, 0.23, 38.15], [-6.83, 1.21, 38.15], [-0.94, 3.55, 36.72], [-4.65, 1.51, 36.05], [-6.85, 0.24, 34.62], [-3.15, 3.85, 34.63], [-1.65, 1.52, 33.19], [-5.34, 3.55, 32.53], [-3.39, 0.49, 31.11], [-6.76, 1.25, 31.03], [-1.23, 3.53, 29.93], [-4.52, 1.46, 28.67], [-6.64, 4.39, 28.1], [-2.77, 3.79, 27.05], [-0.59, 1.5, 26.79], [-11.8, 1.37, 50.35], [-13.57, 1.05, 48.3], [-10.73, 3.67, 48.76], [-8.89, 1.36, 47.51], [-12.63, 3.58, 46.5], [-10.39, 0.28, 45.21], [-14.29, 1.24, 45.19], [-8.34, 3.55, 43.78], [-12.04, 1.51, 43.11], [-14.24, 0.24, 41.68], [-10.54, 3.85, 41.68], [-9.04, 1.52, 40.25], [-12.73, 3.55, 39.58], [-10.53, 0.23, 38.15], [-14.23, 1.21, 38.15], [-8.34, 3.55, 36.72], [-12.04, 1.51, 36.05], [-14.24, 0.24, 34.62], [-10.54, 3.85, 34.63], [-9.04, 1.52, 33.19], [-12.73, 3.55, 32.53], [-10.71, 0.41, 31.16], [-14.29, 1.22, 31.03], [-8.49, 3.53, 29.97], [-12.06, 1.43, 28.84], [-13.89, 3.86, 28.14], [-10.34, 3.8, 27.48], [-8.49, 1.51, 26.74]], "largest_force_eV_per_A": 0.034}, "notes_on_the_results": {"warnings": ["The slab of AgYTe₂ carries a field, by which its levels are put 0.13 eV higher at the interface than in its middle. The values are less sure for that.", "In r²SCAN's narrower gaps the two crystals' bands overlap, so charge that passes between them may make the offsets too small.", "The joined cell has rearranged, moving an atom of Te in AgYTe₂ by 1.2 Å, and another search could end elsewhere."]}, "run_times": ["structure search with the learned potential PET-MAD and D3 (176 atoms): 323 s on 16 vCPUs (AMD EPYC).", "r²SCAN+rVV10 potentials and edges of a bulk crystal in our DFT code, 2 runs (6 to 8 atoms): 4 to 6 s each on 16 vCPUs (AMD EPYC).", "HSE06 band edges of a bulk crystal in our DFT code, 2 runs (6 to 8 atoms): 6 to 19 s each on 16 vCPUs (AMD EPYC).", "r²SCAN+rVV10 relaxation of a slab in our DFT code, 3 runs (56 to 176 atoms): 87 to 965 s each on 16 vCPUs (AMD EPYC, Intel Xeon).", "r²SCAN+rVV10 single point of a slab in our DFT code, 3 runs (56 to 176 atoms): 56 to 368 s each on 16 vCPUs (AMD EPYC)."]}